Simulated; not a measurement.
{"material": "R-3m Bi(01-12) on Pm-3m Rb₃AuO(110)", "family": "metals on semiconductors and insulators", "design": {"substrate": "Rb3AuO", "film": "Bi", "fit": 1}, "method": "One abrupt interface between two stoichiometric slabs in vacuum, at 0 K, with the film strained to the substrate. Indices are on the axes of each space group's standard setting. Each crystal was relaxed beforehand in r²SCAN+rVV10 in VASP. The learned potential PET-MAD ranked its faces and endings, and with D3 chose the arrangement, and but for magnetic metals and some other magnets set the film's thinning and inner displacements and each slab's far face, which DFT holds as they are. r²SCAN+rVV10 in our DFT code (PAW, 480 eV, dipole correction) relaxed up to 6 Å on each side of the interface, and the same atoms of each slab alone, for up to three pairs of endings. The values are those of the pair with the highest work of separation less the cost of its two cuts, which is the potential's less what the bare slabs gain in DFT. Band edges are those of the unstrained bulk crystals in HSE06, plus any spin–orbit shift from r²SCAN in VASP, lined up by the atoms' potentials in each slab's middle, and followed to the interface along any field there.", "check_against_measurements": {"summary": "The barriers were compared with published measurements on 249 pairs, whatever face was measured and with a pair's two barriers related by its measured gap, and were 0.45 eV off for electrons and 0.53 for holes (root mean square), with the largest misses on wide gaps. Their differences between two substrates under one metal beat predicting none, though for electrons only narrowly without the gaps of over 5 eV, but those between two metals on one substrate didn't: they were 0.44 eV off against 0.38, though 70% of those measured at 0.2 eV or more had the right sign. The works were compared with those of 62 pairs, mostly from liquid drops on ceramics or glass and then raised by 28% (the median by which the solid metals' calculated surface energies exceed their liquids' measured surface tensions), and were 0.76 J/m² too high on average, most of all on nitrides, SiC and diamond, and their differences were worse than predicting none (1.04 against 0.54 J/m²). The dipole is unchecked. Where two metals' barriers were calculated to differ by 0.65 eV or more, the measured difference was typically a third of that, so a ranking of metals is the calculation's, and may not hold in real contacts. The 25 electron barriers that were calculated at 0.6 eV or less, with 1.5 eV or more for holes, were 0.5 eV too low on average. About a fifth of the library was added after this comparison: most of its magnets, ordered alloys and semimetals, every crystal of over 24 atoms, and those with Pr, Nd or a noble gas. Eleven electron barriers with those metals, seven of them Cr's, were then 0.77 eV off, or 0.43 without Cr on BN, which was 2.2 eV too low. Three more were stopped unfinished.", "properties": {"electron barrier": {"bar": "missed, with an error in a change of substrate of 0.63 eV, against a bar of 0.40 and 1.31 for predicting no change", "least_change_taken_as_resolved": "0.65 eV"}, "hole barrier": {"bar": "missed, with an error in a change of substrate of 0.80 eV, against a bar of 0.40 and 1.71 for predicting no change", "least_change_taken_as_resolved": "0.8 eV"}}, "failed": {"a barrier's change between two metals on one substrate": "an error of 0.44 eV, against a bar of 0.40 and 0.38 for predicting no change", "work of separation": "an error in a change of 1.04 J/m², against a bar of 0.45 and 0.54 for predicting no change"}}, "known_limit": "Against measurements of liquid metals on crystals with a gap, this method's works of separation did worse than predicting no change. They are those of ideal, clean faces, and can be many times the measured ones, above all on diamond, SiC and nitrides.", "warnings": ["So thin a slab of Bi(01-12) tends to pair its four planes into two bilayers, and then lacks the bulk's interior.", "Nothing tests how far the two crystals would react in time, or whether this interface could be grown. Other faces, endings or oxygen contents can give very different values."], "caution": "Some of these results are doubtful; see the notes after them.", "substrate": {"formula": "Rb3AuO", "space_group": "Pm-3m", "lattice_lengths_A": [5.462, 5.462, 5.462], "face": "(110)", "cells_in_the_ending": 1, "outer_planes_before_relaxing": "Rb, RbAuO at 1.9 Å (the cut goes through a plane of Rb₂, and leaves it partly filled, with Rb)", "on_the_relaxed_bare_face": "each element's outermost atom lies at a depth of 0.0 Å for Rb, 1.4 Å for O and 1.7 Å for Au", "hse06_gap_eV": 0.97, "r2scan_rvv10_gap_without_spin_orbit_coupling_eV": 0.21, "spin_orbit_coupling_included": true, "bare_ionisation_energy_eV": 1.97, "bare_electron_affinity_eV": 0.99}, "film": {"formula": "Bi", "space_group": "R-3m", "lattice_lengths_A": [4.524, 4.524, 12.052], "face": "(01-12)", "cells_in_the_ending": 1, "outer_planes_before_relaxing": "Bi₂, Bi₂ at 3.4 Å", "note": "The lattice lengths are the unstrained crystal's, and the bare levels the strained film's.", "bare_work_function_eV": 3.93}, "fit": "6 cells of Bi(01-12) on 3 of Rb₃AuO(110), with [01-1-1] along [1-11], in 126.6 Å² and 138 atoms; the film is strained by −1.3% and −1.4% in the plane and +0.8% along its normal", "values": {"electron_barrier_eV": 0.56, "hole_barrier_eV": 0.42, "work_of_separation_J_per_m2": 0.35, "shortest_distance_across_A": 3.5, "interface_dipole_eV": 2.38}, "standard_errors": {"electron_barrier_eV": 0.2, "hole_barrier_eV": 0.2, "interface_dipole_eV": 0.2}, "definitions": {"electron_barrier_eV": "The substrate's conduction edge less the Fermi level.", "hole_barrier_eV": "The Fermi level less the substrate's valence edge.", "work_of_separation_J_per_m2": "The energy to part the interface into two relaxed slabs, with the film still strained.", "shortest_distance_across_A": "The shortest distance between an atom of the substrate and one of the film.", "interface_dipole_eV": "How far joining raises the film's levels against the substrate's, from where a common vacuum level puts them.", "standard_errors": "Rough allowances for tied endings, a field in a slab, charge in r²SCAN's bands or a semimetal's gap on the k-mesh. They aren't statistical, and leave out the method's own error."}, "search": ["the learned potential PET-MAD, with D3's dispersion, relaxed 32 placings, and has a work of separation of 0.37 J/m² for this one", "Rb₃AuO ends, before relaxing and in one cell of its face, in Rb, RbAuO at 1.9 Å (the cut goes through a plane of Rb₂, and leaves it partly filled, with Rb)", "Bi ends, before relaxing and in one cell of its face, in Bi₂, Bi₂ at 3.4 Å"], "other_endings": [], "bonding": "shortest distance across 3.50 Å (Bi–Rb, the film's atom first); contacts within 1.17 times their covalent radii and 0.7 Å of both atoms' shortest: Bi–Rb 9.5 per nm² at 3.50–4.24 Å", "structure": {"cell_A": [[5.462, 7.725, 0.0], [-10.925, 7.725, 0.0], [0.0, 0.0, 48.0]], "symbols": "Rb Rb Au O Rb Rb Rb Au O Rb Rb Rb Au O Rb Rb Rb Au O Rb Rb Rb Au O Rb Rb Rb Au O Rb Rb Rb Au O Rb Rb Rb Au O Rb Rb Rb Au O Rb Rb Rb Au O Rb Rb Rb Au O Rb Rb Rb Au O Rb Rb Rb Au O Rb Rb Rb Au O Rb Rb Rb Au O Rb Rb Rb Au O Rb Rb Rb Au O Rb Rb Rb Au O Rb Bi Bi Bi Bi Bi Bi Bi Bi Bi Bi Bi Bi Bi Bi Bi Bi Bi Bi Bi Bi Bi Bi Bi Bi Bi Bi Bi Bi Bi Bi Bi Bi Bi Bi Bi Bi Bi Bi Bi Bi Bi Bi Bi Bi Bi Bi Bi Bi", "substrate_atoms": 90, "positions_from_the_learned_potential_A": [[-2.73, 9.88, 6.56], [-5.46, 7.26, 7.97], [-5.46, 11.28, 8.32], [-2.74, 7.84, 8.02], [-2.73, 13.29, 9.74], [-2.73, 9.39, 10.24], [-5.46, 11.59, 11.9], [-5.46, 7.72, 11.9], [-2.73, 11.59, 11.9], [-2.73, 9.66, 13.83], [-8.19, 5.79, 13.83], [-5.46, 7.72, 15.76], [-5.46, 11.59, 15.76], [-2.73, 7.72, 15.76], [-8.19, 5.79, 17.69], [-2.73, 9.66, 17.69], [-5.46, 11.59, 19.62], [-5.46, 7.72, 19.62], [-2.73, 11.59, 19.62], [-2.73, 9.66, 21.55], [-8.19, 5.79, 21.55], [-5.46, 7.72, 23.49], [-5.46, 11.59, 23.49], [-2.73, 7.72, 23.49], [-2.75, 13.26, 25.23], [-2.74, 9.57, 25.68], [-5.47, 11.12, 28.09], [-5.47, 7.51, 26.98], [-2.76, 11.74, 27.45], [-8.22, 6.33, 28.66], [-8.19, 9.88, 6.56], [-5.46, 14.99, 7.97], [-0.0, 3.55, 8.32], [-8.2, 7.84, 8.02], [2.73, 5.57, 9.74], [-8.19, 9.39, 10.24], [-0.0, 3.86, 11.9], [0.0, 0.0, 11.9], [2.73, 3.86, 11.9], [-8.19, 9.66, 13.83], [2.73, 5.79, 13.83], [0.0, 0.0, 15.76], [-0.0, 3.86, 15.76], [-8.19, 7.72, 15.76], [2.73, 5.79, 17.69], [-8.19, 9.66, 17.69], [-0.0, 3.86, 19.62], [0.0, 0.0, 19.62], [2.73, 3.86, 19.62], [-8.19, 9.66, 21.55], [2.73, 5.79, 21.55], [0.0, 0.0, 23.49], [-0.0, 3.86, 23.49], [-8.19, 7.72, 23.49], [2.75, 5.52, 25.22], [-8.18, 9.51, 25.67], [-0.03, 3.28, 27.97], [-5.53, 15.2, 26.99], [2.7, 3.91, 27.39], [2.59, 6.14, 28.66], [-2.73, 2.15, 6.56], [0.0, 7.26, 7.97], [-0.0, 11.28, 8.32], [2.73, 7.84, 8.02], [-2.73, 5.57, 9.74], [2.74, 9.39, 10.24], [-5.46, 3.86, 11.9], [-0.0, 7.72, 11.9], [-2.73, 3.86, 11.9], [-2.73, 1.93, 13.83], [-2.73, 5.79, 13.83], [-0.0, 7.72, 15.76], [-5.46, 3.86, 15.76], [2.73, 7.72, 15.76], [-2.73, 5.79, 17.69], [-2.73, 1.93, 17.69], [-5.46, 3.86, 19.62], [-0.0, 7.72, 19.62], [-2.73, 3.86, 19.62], [-2.73, 1.93, 21.55], [-2.73, 5.79, 21.55], [-0.0, 7.72, 23.49], [-5.46, 3.86, 23.49], [2.73, 7.72, 23.49], [-2.71, 5.53, 25.2], [2.72, 9.55, 25.66], [0.01, 11.24, 28.0], [0.01, 7.6, 26.96], [-2.7, 4.02, 27.42], [-2.67, 6.31, 28.59], [-6.37, 9.24, 41.44], [-9.75, 8.33, 41.26], [-9.6, 8.52, 38.21], [-6.59, 8.93, 38.33], [0.89, 4.03, 34.87], [-9.73, 8.31, 34.67], [-9.59, 8.55, 31.6], [-6.57, 8.96, 31.77], [-3.64, 13.11, 41.44], [-7.02, 12.19, 41.26], [-6.87, 12.38, 38.21], [-3.86, 12.79, 38.33], [3.64, 7.94, 34.93], [-7.01, 12.17, 34.79], [-6.83, 12.42, 31.75], [-3.82, 12.76, 31.92], [0.91, 4.09, 41.44], [-2.47, 3.18, 41.26], [-2.32, 3.37, 38.21], [0.7, 3.78, 38.33], [-2.72, 6.64, 35.04], [-2.45, 3.18, 34.68], [-2.29, 3.41, 31.58], [0.74, 3.79, 31.81], [3.64, 7.96, 41.44], [0.26, 7.04, 41.26], [0.41, 7.23, 38.21], [3.43, 7.64, 38.33], [-0.0, 10.48, 34.86], [0.29, 7.03, 34.73], [0.43, 7.28, 31.66], [3.46, 7.69, 31.9], [-2.73, 6.67, 41.44], [-6.11, 5.75, 41.26], [-5.96, 5.95, 38.21], [-2.94, 6.36, 38.33], [-6.38, 9.19, 34.83], [-6.09, 5.74, 34.74], [-5.88, 5.99, 31.68], [-2.9, 6.37, 32.05], [0.0, 10.53, 41.44], [-3.38, 9.62, 41.26], [-3.23, 9.81, 38.21], [-0.21, 10.22, 38.33], [-3.64, 13.06, 34.94], [-3.36, 9.61, 34.68], [-3.18, 9.81, 31.6], [-0.19, 10.24, 31.82]], "relaxed_positions_A": [[-2.73, 9.88, 6.56], [-5.46, 7.26, 7.97], [-5.46, 11.28, 8.32], [-2.74, 7.84, 8.02], [-2.73, 13.29, 9.74], [-2.73, 9.39, 10.24], [-5.46, 11.59, 11.9], [-5.46, 7.72, 11.9], [-2.73, 11.59, 11.9], [-2.73, 9.66, 13.83], [-8.19, 5.79, 13.83], [-5.46, 7.72, 15.76], [-5.46, 11.59, 15.76], [-2.73, 7.72, 15.76], [-8.19, 5.79, 17.69], [-2.73, 9.66, 17.69], [-5.46, 11.59, 19.62], [-5.46, 7.72, 19.62], [-2.73, 11.59, 19.62], [-2.73, 9.66, 21.55], [-8.19, 5.79, 21.55], [-5.46, 7.72, 23.49], [-5.46, 11.59, 23.49], [-2.73, 7.72, 23.49], [-2.75, 13.26, 25.21], [-2.75, 9.53, 25.72], [-5.48, 11.1, 28.06], [-5.46, 7.5, 26.96], [-2.76, 11.72, 27.38], [-8.21, 6.26, 28.68], [-8.19, 9.88, 6.56], [-5.46, 14.99, 7.97], [-0.0, 3.55, 8.32], [-8.2, 7.84, 8.02], [2.73, 5.57, 9.74], [-8.19, 9.39, 10.24], [0.0, 3.86, 11.9], [0.0, 0.0, 11.9], [2.73, 3.86, 11.9], [-8.19, 9.66, 13.83], [2.73, 5.79, 13.83], [0.0, 0.0, 15.76], [0.0, 3.86, 15.76], [-8.19, 7.72, 15.76], [2.73, 5.79, 17.69], [-8.19, 9.66, 17.69], [0.0, 3.86, 19.62], [0.0, 0.0, 19.62], [2.73, 3.86, 19.62], [-8.19, 9.66, 21.55], [2.73, 5.79, 21.55], [0.0, 0.0, 23.49], [0.0, 3.86, 23.49], [-8.19, 7.72, 23.49], [2.75, 5.52, 25.2], [-8.19, 9.47, 25.71], [-0.03, 3.26, 27.96], [-5.52, 15.19, 26.95], [2.69, 3.91, 27.33], [2.6, 6.12, 28.64], [-2.73, 2.15, 6.56], [0.0, 7.26, 7.97], [-0.0, 11.28, 8.32], [2.73, 7.84, 8.02], [-2.73, 5.57, 9.74], [2.74, 9.39, 10.24], [-5.46, 3.86, 11.9], [0.0, 7.72, 11.9], [-2.73, 3.86, 11.9], [-2.73, 1.93, 13.83], [-2.73, 5.79, 13.83], [0.0, 7.72, 15.76], [-5.46, 3.86, 15.76], [2.73, 7.72, 15.76], [-2.73, 5.79, 17.69], [-2.73, 1.93, 17.69], [-5.46, 3.86, 19.62], [0.0, 7.72, 19.62], [-2.73, 3.86, 19.62], [-2.73, 1.93, 21.55], [-2.73, 5.79, 21.55], [0.0, 7.72, 23.49], [-5.46, 3.86, 23.49], [2.73, 7.72, 23.49], [-2.72, 5.52, 25.18], [2.71, 9.51, 25.7], [0.0, 11.2, 28.01], [0.01, 7.59, 26.92], [-2.71, 3.99, 27.36], [-2.65, 6.26, 28.6], [-6.36, 9.22, 41.42], [-9.74, 8.3, 41.25], [-9.59, 8.5, 38.19], [-6.57, 8.91, 38.31], [0.89, 4.02, 34.94], [-9.72, 8.31, 34.69], [-9.57, 8.56, 31.59], [-6.56, 8.95, 31.84], [-3.62, 13.08, 41.42], [-7.01, 12.17, 41.25], [-6.86, 12.36, 38.19], [-3.84, 12.77, 38.31], [3.64, 7.93, 34.98], [-7.01, 12.17, 34.79], [-6.81, 12.42, 31.73], [-3.82, 12.76, 31.96], [0.93, 4.07, 41.42], [-2.45, 3.15, 41.25], [-2.31, 3.35, 38.19], [0.71, 3.76, 38.31], [-2.71, 6.64, 35.09], [-2.45, 3.18, 34.67], [-2.28, 3.42, 31.56], [0.73, 3.79, 31.87], [3.66, 7.93, 41.42], [0.28, 7.02, 41.25], [0.43, 7.21, 38.19], [3.44, 7.62, 38.31], [-0.0, 10.47, 34.95], [0.3, 7.02, 34.73], [0.45, 7.29, 31.64], [3.46, 7.68, 31.95], [-2.71, 6.64, 41.42], [-6.09, 5.73, 41.25], [-5.95, 5.92, 38.19], [-2.93, 6.33, 38.31], [-6.38, 9.18, 34.91], [-6.08, 5.73, 34.75], [-5.87, 5.99, 31.67], [-2.9, 6.36, 32.09], [0.02, 10.51, 41.42], [-3.36, 9.59, 41.25], [-3.22, 9.78, 38.19], [-0.2, 10.19, 38.31], [-3.63, 13.05, 35.0], [-3.36, 9.6, 34.64], [-3.16, 9.83, 31.53], [-0.18, 10.24, 31.89]], "largest_force_eV_per_A": 0.019}, "notes_on_the_results": {"warnings": ["Rb₃AuO's bare levels, and so the dipole, are those of its partly filled plane, and may be far from a real surface's. So may the line-up, where the crystals hardly bond.", "The Fermi level has reached r²SCAN's own valence band, whose carriers hold it back, so the barriers are less sure. The edges are read just behind the relaxed atoms.", "Bi has few states at its Fermi level, which its faces, strain or doping can therefore move, and it's calculated without spin–orbit coupling. On this k-mesh its slab shows a gap of 0.13 eV, within which that level is unsure, and the standard errors allow half of it."]}, "run_times": ["structure search with the learned potential PET-MAD and D3 (138 atoms): 167 s on 16 vCPUs (AMD EPYC).", "r²SCAN+rVV10 potentials and edges of a bulk crystal in our DFT code (5 atoms): 10 s on 16 vCPUs (Intel Xeon).", "HSE06 band edges of a bulk crystal in our DFT code (5 atoms): 9 s on 16 vCPUs (AMD EPYC).", "r²SCAN+rVV10 relaxation of a slab in our DFT code, 3 runs (48 to 138 atoms): 58 to 587 s each on 16 vCPUs (Intel Xeon).", "r²SCAN+rVV10 single point of a slab in our DFT code (138 atoms): 526 s on 60 vCPUs (Intel Xeon).", "r²SCAN+rVV10 single point of a slab in our DFT code, 2 runs (48 to 90 atoms): 105 to 349 s each on 16 vCPUs (Intel Xeon)."]}